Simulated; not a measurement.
{"formula": "Ra2MgCl6", "space_group": "P2_1/c", "property": "orbital make-up of the electronic states", "method": {"name": "r²SCAN+rVV10, with Löwdin's projections of the states", "program": "our DFT code", "known_error": "In our tests on 61 crystals, our DFT code and VASP agreed within 0.05 eV on a centre and 1 point on a share nine times in ten, but another choice of orbitals often changes a share by 10 to 60% of itself, and typically moves a centre by 0.1 eV, or by 0.3 for an early metal's d and 0.7 for a metal's p."}, "notes": ["Our DFT code projects the states on free atoms' orbitals, made orthogonal by Löwdin's method, and our own script averages over energy, so counts and shares are approximate.", "A shell's centre is the mean energy of the middle 80% of its filled states, over all its element's atoms, and its marks are the means around their 10% and 90% points. Its count includes its share of the bonds, so a formally empty shell has one too.", "Energies are from the valence-band top, and states are counted down to −17 eV. A shell may have gaps between its marks, so its centre is a mean and needn't be a level. Weight in a distant band can pull a mark far out, and the centre too.", "The shares of the highest filled and the lowest empty state are means over any states that are degenerate with them. Those within 0.3 eV can differ, since a flatter band nearby can outweigh that state.", "The rest of the states lies in shells that aren't named, such as most elements' outer s, or in no orbital, as between the atoms. Most metals' empty p shells aren't projected on, so their neighbours' counts and shares take in part of that weight.", "The empty d shell of Ra is projected on for the shares, and not for the counts.", "The d shell of Ra is wide enough to take in part of the neighbours' states, so its weight in the filled states can be too high.", "The values leave out spin–orbit coupling.", "The remaining notes are on the crystal's structure and ground state.", "Nearly all the compounds of Ra from which the hull is built are copies of like elements' compounds, so a missing competing phase is likelier than usual.", "The gap of a halide in r²SCAN+rVV10 is typically 25 to 35% too narrow, by our tests."], "values": {"filled_shells": {"Cl 3p": {"electrons_per_atom": 5.8, "centre_eV": -1.2, "lower_mark_eV": -2.5, "upper_mark_eV": -0.2}}, "shares_within_0.3_eV_of_the_valence_band_top_percent": {"Cl 3p": 98, "Ra 6d": 1, "the rest": 2}, "shares_within_0.3_eV_of_the_conduction_band_bottom_percent": {"Ra 6d": 80, "Cl 3p": 4, "the rest": 16}, "shares_of_the_highest_filled_state_percent": {"Cl 3p": 98, "the rest": 1}, "shares_of_the_lowest_empty_state_percent": {"Ra 6d": 79, "Cl 3p": 3, "the rest": 17}}, "structure": {"cell": {"a": 6.993, "b": 6.97, "c": 12.091, "beta": 125.12}, "sites": [["Ra", "4e", 0.2575, 0.0329, 0.7512], ["Mg", "2a", 0, 0, 0], ["Cl", "4e", 0.2018, -0.0034, 0.2469], ["Cl", "4e", 0.2398, 0.7242, 0.0217], ["Cl", "4e", 0.2989, 0.2192, 0.025]], "relaxed_in": "r²SCAN+rVV10", "starting_structure": "a guess, made by putting other elements into another crystal's structure, with its cell estimated from like compounds, by learned potentials and a fit to DFT's volumes"}, "ground_state": {"method": "r²SCAN+rVV10", "program": "our DFT code", "energy_above_hull_meV_per_atom": 3, "magnetic_order": "none"}, "run_times": {"this_property": ["Our DFT code, r²SCAN+rVV10 single point with density of states, 2 runs (18 atoms, 48 k-points, 384-point k-mesh for the density of states): 83 s to 1.9 min each on 16 vCPUs (Intel Xeon).", "Of these, the runs added for the analysis of the shells (methods run: r²SCAN+rVV10) used 22 vCPU-minutes.", "Of these, the runs added for the analysis of the band edges (methods run: r²SCAN+rVV10) used 30 vCPU-minutes.", "A calculation may also rest on runs that weren't added for it."]}}